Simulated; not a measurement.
{"material": "R-3m AgInO₂(11-20) on Fm-3m Li₂O(111)", "family": "junctions of semiconductors and insulators", "design": {"substrate": "Li2O", "film": "AgInO2", "fit": 1}, "method": "One abrupt interface between two stoichiometric slabs in vacuum, at 0 K, with the film strained to the substrate. Indices are on the axes of each space group's standard setting. Each crystal was relaxed beforehand in r²SCAN+rVV10 in VASP. The learned potential PET-MAD ranked its faces and endings, and with D3 chose the arrangement, and but for magnetic metals and some other magnets set the film's thinning and inner displacements and each slab's far face, which DFT holds as they are. r²SCAN+rVV10 in our DFT code (PAW, 480 eV, dipole correction) relaxed up to 6 Å on each side of the interface, and the same atoms of each slab alone, for up to three pairs of endings. The values are those of the pair with the highest work of separation less the cost of its two cuts, which is the potential's less what the bare slabs gain in DFT. Band edges are those of the unstrained bulk crystals in HSE06, plus any spin–orbit shift from r²SCAN in VASP, lined up by the atoms' potentials in each slab's middle, and followed to the interface along any field there.", "check_against_measurements": {"summary": "The valence offsets were compared with published measurements on 103 pairs, whatever face was measured, and the conduction offsets on 40, many of them derived from measured gaps. They were 0.91 and 0.93 eV off (root mean square). Half of the valence offsets were within 0.38 eV, but 19 missed by over 1 eV, and the worst by 3.9 eV. Sorted afterwards, those with a face that is said to be made neutral by a partly filled plane, or with a warning of a field, did no better than predicting no change, and those with a gap of over 6 eV were about 1.2 eV off. The work and the dipole are unchecked. About a fifth of the library was added after this comparison: most of its magnets, ordered alloys and semimetals, every crystal of over 24 atoms, and those with Pr, Nd or a noble gas.", "properties": {"valence offset": {"bar": "missed, with a mean error in a change of 0.92 eV, against a bar of 0.35 and 1.76 for predicting no change", "least_change_taken_as_resolved": "0.95 eV"}, "conduction offset": {"bar": "missed, with a mean error in a change of 0.70 eV, against a bar of 0.35 and 1.42 for predicting no change", "least_change_taken_as_resolved": "0.95 eV"}}}, "known_limit": "Our DFT code often warns that a k-mesh, which is shifted off Γ, lacks the crystal's symmetry. For 107 bulk crystals with that warning, the HSE06 gaps were within 0.1 eV of VASP's. Its effect on the slabs is untested.", "warnings": ["Nothing tests how far the two crystals would react in time, or whether this interface could be grown. Other faces, endings or oxygen contents can give very different values."], "substrate": {"formula": "Li2O", "space_group": "Fm-3m", "lattice_lengths_A": [4.565, 4.565, 4.565], "face": "(111)", "cells_in_the_ending": 1, "outer_planes_before_relaxing": "Li, O at 0.7 Å, Li at 1.3 Å, Li at 2.6 Å", "on_the_relaxed_bare_face": "each element's outermost atom lies at a depth of 0.0 Å for Li and 0.6 Å for O", "hse06_gap_eV": 6.67, "r2scan_rvv10_gap_without_spin_orbit_coupling_eV": 5.72, "spin_orbit_coupling_included": false, "bare_ionisation_energy_eV": 4.97, "bare_electron_affinity_eV": -1.69}, "film": {"formula": "AgInO2", "space_group": "R-3m", "lattice_lengths_A": [3.275, 3.275, 18.912], "face": "(11-20)", "cells_in_the_ending": 1, "outer_planes_before_relaxing": "AgInO₂, AgInO₂ at 1.6 Å", "on_the_relaxed_bare_face": "each element's outermost atom lies at a depth of 0.0 Å for O, 0.2 Å for In and 0.2 Å for Ag", "note": "The lattice lengths are the unstrained crystal's, and the bare levels the strained film's.", "hse06_gap_eV": 1.62, "r2scan_rvv10_gap_without_spin_orbit_coupling_eV": 0.7, "spin_orbit_coupling_included": true, "bare_ionisation_energy_eV": 5.88, "bare_electron_affinity_eV": 4.26}, "fit": "2 cells of AgInO₂(11-20) on 8 of Li₂O(111), with [1-10-1] along [10-1], in 72.2 Å² and 280 atoms; the film is strained by +2.9% and −1.9% in the plane and +0.1% along its normal", "values": {"valence_offset_eV": 0.68, "conduction_offset_eV": -4.37, "work_of_separation_J_per_m2": 1.0, "shortest_distance_across_A": 1.9, "interface_dipole_eV": 1.58, "alignment": "straddling (type I), with the lower conduction edge in AgInO₂ and the higher valence edge in AgInO₂"}, "standard_errors": {}, "definitions": {"valence_offset_eV": "The film's valence edge less the substrate's.", "conduction_offset_eV": "The film's conduction edge less the substrate's.", "work_of_separation_J_per_m2": "The energy to part the interface into two relaxed slabs, with the film still strained.", "shortest_distance_across_A": "The shortest distance between an atom of the substrate and one of the film.", "interface_dipole_eV": "How far joining raises the film's levels against the substrate's, from where a common vacuum level puts them."}, "search": ["the learned potential PET-MAD, with D3's dispersion, relaxed 32 placings, and has a work of separation of 1.13 J/m² for this one", "Li₂O ends, before relaxing and in one cell of its face, in Li, O at 0.7 Å, Li at 1.3 Å, Li at 2.6 Å", "AgInO₂ ends, before relaxing and in one cell of its face, in AgInO₂, AgInO₂ at 1.6 Å"], "other_endings": [], "bonding": "shortest distance across 1.90 Å (O–Li, the film's atom first); contacts within 1.17 times their covalent radii and 0.7 Å of both atoms' shortest: O–Li 5.5 per nm² at 1.90–1.96 Å, In–O 2.8 per nm² at 2.16–2.17 Å, In–Li 2.8 per nm² at 2.55–2.67 Å, Ag–Li 4.2 per nm² at 2.66–2.90 Å", "structure": {"cell_A": [[-6.455, 0.0, 0.0], [3.228, -11.181, 0.0], [0.0, 0.0, 53.76]], "symbols": "Li O Li Li O Li Li O Li Li O Li Li O Li Li O Li Li O Li Li O Li Li O Li Li O Li Li O Li Li O Li Li O Li Li O Li Li O Li Li O Li Li O Li Li O Li Li O Li Li O Li Li O Li Li O Li Li O Li Li O Li Li O Li Li O Li Li O Li Li O Li Li O Li Li O Li Li O Li Li O Li Li O Li Li O Li Li O Li Li O Li Li O Li Li O Li Li O Li Li O Li Li O Li Li O Li Li O Li Li O Li Li O Li Li O Li Li O Li Li O Li Li O Li Li O Li Li O Li Li O Li Li O Li Li O Li Li O Li Li O Li Ag In O O Ag In O O Ag In O O Ag In O O Ag In O O Ag In O O Ag In O O Ag In O O Ag In O O Ag In O O Ag In O O Ag In O O Ag In O O Ag In O O Ag In O O Ag In O O Ag In O O Ag In O O Ag In O O Ag In O O Ag In O O Ag In O O Ag In O O Ag In O O Ag In O O Ag In O O Ag In O O Ag In O O", "substrate_atoms": 168, "positions_from_the_learned_potential_A": [[-1.61, -6.52, 6.81], [-3.23, -5.59, 7.44], [0.0, -7.45, 8.09], [-3.23, -5.59, 9.41], [0.0, -7.45, 10.06], [-1.61, -6.52, 10.71], [-0.0, -7.45, 12.01], [-1.61, -6.52, 12.67], [-3.23, -5.59, 13.33], [-1.61, -6.52, 14.65], [-3.23, -5.59, 15.31], [-0.0, -7.45, 15.97], [-3.23, -5.59, 17.29], [-0.0, -7.45, 17.94], [-1.61, -6.52, 18.6], [0.01, -7.46, 19.91], [-1.62, -6.56, 20.56], [-3.24, -5.56, 21.18], [-1.67, -6.53, 22.51], [-1.71, -8.38, 23.7], [0.07, -7.35, 23.91], [-3.23, -3.73, 6.81], [-4.84, -2.8, 7.44], [-1.61, -4.66, 8.09], [-4.84, -2.8, 9.41], [-1.61, -4.66, 10.06], [-3.23, -3.73, 10.71], [-1.61, -4.66, 12.01], [-3.23, -3.73, 12.67], [-4.84, -2.8, 13.33], [-3.23, -3.73, 14.65], [-4.84, -2.8, 15.31], [-1.61, -4.66, 15.97], [-4.84, -2.8, 17.29], [-1.61, -4.66, 17.94], [-3.23, -3.73, 18.6], [-1.62, -4.68, 19.9], [-3.2, -3.7, 20.56], [-4.84, -2.83, 21.25], [-3.15, -3.73, 22.63], [-3.24, -5.53, 23.04], [-1.56, -5.07, 24.05], [-4.84, -0.93, 6.81], [-6.45, -0.0, 7.44], [-3.22, -1.86, 8.09], [0.0, -0.0, 9.41], [-3.22, -1.86, 10.06], [-4.84, -0.93, 10.71], [-3.23, -1.86, 12.01], [-4.84, -0.93, 12.67], [0.0, -0.0, 13.33], [-4.84, -0.93, 14.65], [0.0, -0.0, 15.31], [-3.23, -1.86, 15.97], [0.0, -0.0, 17.29], [-3.23, -1.86, 17.94], [-4.84, -0.93, 18.6], [-3.25, -1.85, 19.9], [-4.83, -0.93, 20.52], [-3.22, -11.14, 21.21], [-4.81, -0.94, 22.43], [-4.83, -2.77, 23.19], [-3.31, -1.79, 23.92], [1.62, -6.52, 6.81], [0.0, -5.59, 7.44], [-3.22, -7.45, 8.09], [0.0, -5.59, 9.41], [-3.22, -7.45, 10.06], [1.61, -6.52, 10.71], [-3.23, -7.45, 12.01], [1.61, -6.52, 12.67], [0.0, -5.59, 13.33], [1.61, -6.52, 14.65], [0.0, -5.59, 15.31], [-3.23, -7.45, 15.97], [0.0, -5.59, 17.29], [-3.23, -7.45, 17.94], [1.61, -6.52, 18.6], [-3.24, -7.46, 19.91], [1.61, -6.51, 20.51], [-0.02, -5.59, 21.19], [1.58, -6.49, 22.43], [1.6, -8.28, 23.22], [-3.52, -7.07, 23.98], [0.0, -3.73, 6.81], [-1.61, -2.8, 7.44], [-4.84, -4.66, 8.09], [-1.61, -2.8, 9.41], [-4.84, -4.66, 10.06], [0.0, -3.73, 10.71], [-4.84, -4.66, 12.01], [-0.0, -3.73, 12.67], [-1.61, -2.8, 13.33], [-0.0, -3.73, 14.65], [-1.61, -2.8, 15.31], [-4.84, -4.66, 15.97], [-1.61, -2.8, 17.29], [-4.84, -4.66, 17.94], [-0.0, -3.73, 18.6], [-4.85, -4.66, 19.9], [-0.02, -3.71, 20.57], [-1.6, -2.79, 21.08], [-0.05, -3.77, 22.63], [0.0, -5.64, 23.05], [-4.83, -4.65, 23.76], [-1.61, -0.93, 6.81], [-3.23, -0.0, 7.44], [0.0, -1.86, 8.09], [-3.23, -0.0, 9.41], [0.0, -1.86, 10.06], [-1.61, -0.93, 10.71], [-0.0, -1.86, 12.01], [-1.61, -0.93, 12.67], [-3.23, -0.0, 13.33], [-1.61, -0.93, 14.65], [-3.23, -0.0, 15.31], [-0.0, -1.86, 15.97], [-3.23, -0.0, 17.29], [-0.0, -1.86, 17.94], [-1.61, -0.93, 18.6], [0.03, -1.85, 19.91], [-1.61, -0.95, 20.56], [0.0, -11.16, 21.22], [-1.6, -0.9, 22.5], [-1.56, -2.85, 23.58], [0.17, -1.68, 23.83], [0.0, -9.32, 6.81], [-1.61, -8.39, 7.44], [1.62, -10.25, 8.09], [-1.61, -8.39, 9.41], [1.62, -10.25, 10.06], [0.0, -9.32, 10.71], [1.61, -10.25, 12.01], [-0.0, -9.32, 12.67], [-1.61, -8.39, 13.33], [-0.0, -9.32, 14.65], [-1.61, -8.39, 15.31], [1.61, -10.25, 15.97], [-1.61, -8.39, 17.29], [1.61, -10.25, 17.94], [-0.0, -9.32, 18.6], [1.61, -10.23, 19.92], [-0.01, -9.31, 20.59], [-1.62, -8.44, 21.16], [0.14, -9.4, 22.77], [-3.22, -0.07, 23.14], [1.71, -10.75, 24.22], [-3.23, -9.32, 6.81], [1.62, -8.39, 7.44], [-1.61, -10.25, 8.09], [1.61, -8.39, 9.41], [-1.61, -10.25, 10.06], [-3.23, -9.32, 10.71], [-1.61, -10.25, 12.01], [-3.23, -9.32, 12.67], [1.61, -8.39, 13.33], [-3.23, -9.32, 14.65], [1.61, -8.39, 15.31], [-1.61, -10.25, 15.97], [1.61, -8.39, 17.29], [-1.61, -10.25, 17.94], [-3.23, -9.32, 18.6], [-1.61, -10.26, 19.9], [-3.22, -9.3, 20.57], [1.61, -8.38, 21.26], [-3.33, -9.31, 22.74], [-6.44, -0.03, 23.06], [-1.65, -10.53, 23.96], [-4.33, -2.95, 46.76], [-1.91, -5.75, 46.8], [-2.42, -3.79, 46.95], [0.21, -2.11, 46.95], [1.32, -5.74, 45.15], [-1.11, -2.95, 45.42], [-1.61, -0.84, 45.26], [-0.6, -5.05, 45.26], [-4.33, -2.95, 43.67], [-1.91, -5.75, 43.66], [-2.37, -3.6, 43.7], [0.16, -2.3, 43.7], [1.31, -5.75, 42.06], [-1.11, -2.95, 42.06], [-1.56, -0.79, 42.06], [-0.65, -5.11, 42.06], [-4.34, -2.95, 40.42], [-1.91, -5.74, 40.42], [-2.37, -3.58, 40.42], [0.16, -2.32, 40.42], [1.31, -5.75, 38.78], [-1.11, -2.95, 38.78], [-1.56, -0.79, 38.78], [-0.65, -5.11, 38.78], [-4.34, -2.95, 37.14], [-1.91, -5.74, 37.14], [-2.37, -3.58, 37.14], [0.16, -2.32, 37.14], [1.31, -5.75, 35.5], [-1.11, -2.95, 35.5], [-1.56, -0.79, 35.5], [-0.65, -5.11, 35.5], [-4.34, -2.95, 33.86], [-1.91, -5.74, 33.86], [-2.37, -3.58, 33.86], [0.16, -2.32, 33.86], [1.31, -5.75, 32.22], [-1.11, -2.95, 32.22], [-1.56, -0.79, 32.22], [-0.65, -5.11, 32.22], [-4.34, -2.95, 30.58], [-1.91, -5.74, 30.58], [-2.37, -3.58, 30.58], [0.16, -2.32, 30.58], [1.29, -5.75, 29.04], [-1.11, -2.95, 28.95], [-1.55, -0.8, 28.94], [-0.67, -5.09, 28.94], [-4.39, -2.97, 27.44], [-1.98, -5.75, 27.28], [-2.45, -3.59, 27.34], [0.14, -2.32, 27.29], [-3.42, -0.17, 26.22], [-1.22, -2.94, 25.72], [-1.51, -0.84, 25.69], [-0.68, -4.99, 25.78], [0.51, -8.54, 46.76], [-0.3, -0.15, 46.8], [2.42, -9.38, 46.95], [-1.41, -7.7, 46.95], [-3.52, -0.15, 45.15], [-2.72, -8.54, 45.42], [-3.22, -6.44, 45.26], [-2.21, -10.64, 45.26], [0.51, -8.54, 43.67], [-0.3, -0.15, 43.66], [2.47, -9.19, 43.7], [-1.46, -7.9, 43.7], [-3.53, -0.16, 42.06], [-2.72, -8.54, 42.06], [-3.18, -6.38, 42.06], [-2.26, -10.7, 42.06], [0.51, -8.54, 40.42], [-0.3, -0.15, 40.42], [2.47, -9.17, 40.42], [-1.46, -7.91, 40.42], [-3.53, -0.16, 38.78], [-2.72, -8.54, 38.78], [-3.18, -6.38, 38.78], [-2.26, -10.7, 38.78], [0.51, -8.54, 37.14], [-0.3, -0.15, 37.14], [2.47, -9.17, 37.14], [-1.46, -7.91, 37.14], [-3.53, -0.16, 35.5], [-2.72, -8.54, 35.5], [-3.18, -6.38, 35.5], [-2.26, -10.7, 35.5], [0.51, -8.54, 33.86], [-0.3, -0.15, 33.86], [2.47, -9.17, 33.86], [-1.46, -7.91, 33.86], [-3.53, -0.16, 32.22], [-2.72, -8.54, 32.22], [-3.18, -6.38, 32.22], [-2.26, -10.7, 32.22], [0.51, -8.54, 30.58], [-0.3, -0.15, 30.58], [2.47, -9.17, 30.58], [-1.46, -7.91, 30.58], [-3.5, -0.15, 29.08], [-2.7, -8.55, 28.95], [-3.2, -6.4, 28.97], [-2.24, -10.7, 28.98], [0.63, -8.51, 27.45], [-0.24, -0.16, 27.27], [2.55, -9.21, 27.27], [-1.32, -7.85, 27.4], [1.21, -5.85, 26.1], [-2.44, -8.56, 25.73], [-3.3, -6.62, 25.83], [-2.09, -10.64, 25.81]], "relaxed_positions_A": [[-1.61, -6.52, 6.81], [-3.23, -5.59, 7.44], [0.0, -7.45, 8.09], [-3.23, -5.59, 9.41], [0.0, -7.45, 10.06], [-1.61, -6.52, 10.71], [0.0, -7.45, 12.01], [-1.61, -6.52, 12.67], [-3.23, -5.59, 13.33], [-1.61, -6.52, 14.65], [-3.23, -5.59, 15.31], [0.0, -7.45, 15.97], [-3.23, -5.59, 17.29], [0.0, -7.45, 17.94], [-1.61, -6.52, 18.6], [0.01, -7.46, 19.92], [-1.62, -6.56, 20.56], [-3.24, -5.56, 21.19], [-1.66, -6.53, 22.52], [-1.71, -8.38, 23.75], [0.07, -7.36, 23.97], [-3.23, -3.73, 6.81], [-4.84, -2.8, 7.44], [-1.61, -4.66, 8.09], [-4.84, -2.8, 9.41], [-1.61, -4.66, 10.06], [-3.23, -3.73, 10.71], [-1.61, -4.66, 12.01], [-3.23, -3.73, 12.67], [-4.84, -2.8, 13.33], [-3.23, -3.73, 14.65], [-4.84, -2.8, 15.31], [-1.61, -4.66, 15.97], [-4.84, -2.8, 17.29], [-1.61, -4.66, 17.94], [-3.23, -3.73, 18.6], [-1.62, -4.69, 19.9], [-3.2, -3.7, 20.57], [-4.84, -2.84, 21.27], [-3.13, -3.73, 22.65], [-3.24, -5.53, 23.06], [-1.54, -5.07, 24.08], [-4.84, -0.93, 6.81], [-6.45, -0.0, 7.44], [-3.22, -1.86, 8.09], [0.0, -0.0, 9.41], [-3.22, -1.86, 10.06], [-4.84, -0.93, 10.71], [-3.23, -1.86, 12.01], [-4.84, -0.93, 12.67], [0.0, 0.0, 13.33], [-4.84, -0.93, 14.65], [0.0, 0.0, 15.31], [-3.23, -1.86, 15.97], [0.0, 0.0, 17.29], [-3.23, -1.86, 17.94], [-4.84, -0.93, 18.6], [-3.26, -1.85, 19.91], [-4.83, -0.93, 20.53], [-3.22, -11.13, 21.22], [-4.81, -0.93, 22.44], [-4.83, -2.77, 23.22], [-3.3, -1.79, 23.95], [1.62, -6.52, 6.81], [0.0, -5.59, 7.44], [-3.22, -7.45, 8.09], [0.0, -5.59, 9.41], [-3.22, -7.45, 10.06], [1.61, -6.52, 10.71], [-3.23, -7.45, 12.01], [1.61, -6.52, 12.67], [0.0, -5.59, 13.33], [1.61, -6.52, 14.65], [0.0, -5.59, 15.31], [-3.23, -7.45, 15.97], [0.0, -5.59, 17.29], [-3.23, -7.45, 17.94], [1.61, -6.52, 18.6], [-3.25, -7.46, 19.92], [1.61, -6.52, 20.52], [-0.02, -5.59, 21.2], [1.57, -6.49, 22.44], [1.6, -8.28, 23.25], [-3.51, -7.07, 24.0], [0.0, -3.73, 6.81], [-1.61, -2.8, 7.44], [-4.84, -4.66, 8.09], [-1.61, -2.8, 9.41], [-4.84, -4.66, 10.06], [0.0, -3.73, 10.71], [-4.84, -4.66, 12.01], [0.0, -3.73, 12.67], [-1.61, -2.8, 13.33], [0.0, -3.73, 14.65], [-1.61, -2.8, 15.31], [-4.84, -4.66, 15.97], [-1.61, -2.8, 17.29], [-4.84, -4.66, 17.94], [0.0, -3.73, 18.6], [-4.85, -4.66, 19.91], [-0.02, -3.71, 20.58], [-1.61, -2.79, 21.07], [-0.06, -3.76, 22.65], [-0.0, -5.64, 23.07], [-4.83, -4.65, 23.78], [-1.61, -0.93, 6.81], [-3.23, -0.0, 7.44], [0.0, -1.86, 8.09], [-3.23, -0.0, 9.41], [0.0, -1.86, 10.06], [-1.61, -0.93, 10.71], [0.0, -1.86, 12.01], [-1.61, -0.93, 12.67], [-3.23, 0.0, 13.33], [-1.61, -0.93, 14.65], [-3.23, 0.0, 15.31], [0.0, -1.86, 15.97], [-3.23, 0.0, 17.29], [0.0, -1.86, 17.94], [-1.61, -0.93, 18.6], [0.04, -1.84, 19.91], [-1.61, -0.95, 20.57], [0.01, -11.15, 21.23], [-1.6, -0.9, 22.51], [-1.56, -2.85, 23.63], [0.17, -1.68, 23.87], [0.0, -9.32, 6.81], [-1.61, -8.39, 7.44], [1.62, -10.25, 8.09], [-1.61, -8.39, 9.41], [1.62, -10.25, 10.06], [0.0, -9.32, 10.71], [1.61, -10.25, 12.01], [0.0, -9.32, 12.67], [-1.61, -8.39, 13.33], [0.0, -9.32, 14.65], [-1.61, -8.39, 15.31], [1.61, -10.25, 15.97], [-1.61, -8.39, 17.29], [1.61, -10.25, 17.94], [0.0, -9.32, 18.6], [1.62, -10.24, 19.93], [-0.01, -9.32, 20.61], [-1.62, -8.44, 21.16], [0.13, -9.4, 22.79], [-3.22, -0.07, 23.16], [1.71, -10.75, 24.24], [-3.23, -9.32, 6.81], [1.62, -8.39, 7.44], [-1.61, -10.25, 8.09], [1.61, -8.39, 9.41], [-1.61, -10.25, 10.06], [-3.23, -9.32, 10.71], [-1.61, -10.25, 12.01], [-3.23, -9.32, 12.67], [1.61, -8.39, 13.33], [-3.23, -9.32, 14.65], [1.61, -8.39, 15.31], [-1.61, -10.25, 15.97], [1.61, -8.39, 17.29], [-1.61, -10.25, 17.94], [-3.23, -9.32, 18.6], [-1.61, -10.27, 19.9], [-3.22, -9.3, 20.59], [1.61, -8.39, 21.28], [-3.32, -9.3, 22.77], [-6.45, -0.03, 23.08], [-1.65, -10.52, 23.99], [-4.33, -2.95, 46.8], [-1.91, -5.75, 46.83], [-2.42, -3.8, 46.99], [0.21, -2.11, 46.99], [1.32, -5.74, 45.19], [-1.1, -2.95, 45.46], [-1.61, -0.85, 45.3], [-0.6, -5.06, 45.29], [-4.33, -2.95, 43.71], [-1.91, -5.75, 43.7], [-2.37, -3.6, 43.74], [0.16, -2.31, 43.73], [1.31, -5.75, 42.09], [-1.1, -2.95, 42.09], [-1.56, -0.79, 42.09], [-0.65, -5.12, 42.09], [-4.33, -2.96, 40.45], [-1.91, -5.75, 40.45], [-2.37, -3.59, 40.45], [0.16, -2.32, 40.45], [1.31, -5.75, 38.81], [-1.1, -2.95, 38.81], [-1.56, -0.79, 38.82], [-0.65, -5.12, 38.81], [-4.33, -2.96, 37.17], [-1.91, -5.75, 37.17], [-2.37, -3.59, 37.18], [0.16, -2.32, 37.17], [1.31, -5.75, 35.53], [-1.1, -2.95, 35.53], [-1.56, -0.79, 35.54], [-0.65, -5.12, 35.53], [-4.33, -2.96, 33.89], [-1.91, -5.75, 33.9], [-2.37, -3.59, 33.9], [0.16, -2.32, 33.89], [1.31, -5.75, 32.25], [-1.1, -2.95, 32.26], [-1.56, -0.79, 32.26], [-0.65, -5.12, 32.25], [-4.33, -2.96, 30.62], [-1.91, -5.75, 30.62], [-2.37, -3.59, 30.62], [0.16, -2.32, 30.62], [1.29, -5.75, 29.07], [-1.12, -2.95, 28.99], [-1.54, -0.8, 28.97], [-0.67, -5.09, 28.98], [-4.4, -2.98, 27.44], [-1.97, -5.75, 27.32], [-2.46, -3.59, 27.38], [0.14, -2.32, 27.33], [-3.42, -0.16, 26.26], [-1.22, -2.94, 25.77], [-1.52, -0.83, 25.73], [-0.68, -4.99, 25.82], [0.51, -8.54, 46.8], [-0.29, -0.16, 46.83], [2.43, -9.39, 46.99], [-1.4, -7.7, 46.99], [-3.52, -0.15, 45.19], [-2.72, -8.54, 45.46], [-3.22, -6.44, 45.3], [-2.21, -10.65, 45.29], [0.51, -8.54, 43.71], [-0.3, -0.16, 43.7], [2.47, -9.19, 43.74], [-1.45, -7.9, 43.73], [-3.53, -0.16, 42.09], [-2.72, -8.54, 42.09], [-3.18, -6.38, 42.09], [-2.26, -10.71, 42.09], [0.51, -8.55, 40.45], [-0.3, -0.16, 40.45], [2.47, -9.18, 40.45], [-1.45, -7.91, 40.45], [-3.53, -0.16, 38.81], [-2.72, -8.54, 38.81], [-3.18, -6.38, 38.82], [-2.26, -10.71, 38.81], [0.51, -8.55, 37.17], [-0.3, -0.16, 37.17], [2.47, -9.18, 37.18], [-1.45, -7.91, 37.17], [-3.53, -0.16, 35.53], [-2.72, -8.54, 35.53], [-3.18, -6.38, 35.54], [-2.26, -10.71, 35.53], [0.51, -8.55, 33.89], [-0.3, -0.16, 33.9], [2.47, -9.18, 33.9], [-1.45, -7.91, 33.89], [-3.53, -0.16, 32.25], [-2.72, -8.54, 32.26], [-3.18, -6.38, 32.26], [-2.26, -10.71, 32.25], [0.51, -8.55, 30.62], [-0.3, -0.16, 30.62], [2.47, -9.18, 30.62], [-1.45, -7.91, 30.62], [-3.5, -0.15, 29.12], [-2.7, -8.55, 28.98], [-3.2, -6.4, 29.0], [-2.23, -10.7, 29.01], [0.63, -8.51, 27.46], [-0.23, -0.16, 27.31], [2.55, -9.21, 27.31], [-1.32, -7.85, 27.43], [1.23, -5.83, 26.14], [-2.45, -8.57, 25.77], [-3.3, -6.61, 25.86], [-2.09, -10.64, 25.84]], "largest_force_eV_per_A": 0.036}, "run_times": ["structure search with the learned potential PET-MAD and D3 (280 atoms): 860 s on 16 vCPUs (AMD EPYC).", "r²SCAN+rVV10 potentials and edges of a bulk crystal in our DFT code, 2 runs (3 to 4 atoms): 4 to 7 s each on 16 vCPUs (AMD EPYC, Intel Xeon).", "HSE06 band edges of a bulk crystal in our DFT code, 2 runs (3 to 4 atoms): 4 to 6 s each on 16 vCPUs (AMD EPYC).", "r²SCAN+rVV10 relaxation of a slab in our DFT code, 3 runs (112 to 280 atoms): 64 to 534 s each on 16 vCPUs (AMD EPYC).", "r²SCAN+rVV10 single point of a slab in our DFT code, 3 runs (112 to 280 atoms): 32 to 314 s each on 16 vCPUs (AMD EPYC, Intel Xeon)."]}